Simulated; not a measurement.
{"material": "Pnma NiGe(001) on I4/mmm Ba₄Sb₂O(001)", "family": "metals on semiconductors and insulators", "design": {"substrate": "Ba4Sb2O", "film": "NiGe", "fit": 1}, "method": "One abrupt interface between two stoichiometric slabs in vacuum, at 0 K, with the film strained to the substrate. Indices are on the axes of each space group's standard setting. Each crystal was relaxed beforehand in r²SCAN+rVV10 in VASP. The learned potential PET-MAD ranked its faces and endings, and with D3 chose the arrangement, and but for magnetic metals and some other magnets set the film's thinning and inner displacements and each slab's far face, which DFT holds as they are. r²SCAN+rVV10 in our DFT code (PAW, 480 eV, dipole correction) relaxed up to 6 Å on each side of the interface, and the same atoms of each slab alone, for up to three pairs of endings. The values are those of the pair with the highest work of separation less the cost of its two cuts, which is the potential's less what the bare slabs gain in DFT. Band edges are those of the unstrained bulk crystals in HSE06, plus any spin–orbit shift from r²SCAN in VASP, lined up by the atoms' potentials in each slab's middle, and followed to the interface along any field there.", "check_against_measurements": {"summary": "The barriers were compared with published measurements on 249 pairs, whatever face was measured and with a pair's two barriers related by its measured gap, and were 0.45 eV off for electrons and 0.53 for holes (root mean square), with the largest misses on wide gaps. Their differences between two substrates under one metal beat predicting none, though for electrons only narrowly without the gaps of over 5 eV, but those between two metals on one substrate didn't: they were 0.44 eV off against 0.38, though 70% of those measured at 0.2 eV or more had the right sign. The works were compared with those of 62 pairs, mostly from liquid drops on ceramics or glass and then raised by 28% (the median by which the solid metals' calculated surface energies exceed their liquids' measured surface tensions), and were 0.76 J/m² too high on average, most of all on nitrides, SiC and diamond, and their differences were worse than predicting none (1.04 against 0.54 J/m²). The dipole is unchecked. Where two metals' barriers were calculated to differ by 0.65 eV or more, the measured difference was typically a third of that, so a ranking of metals is the calculation's, and may not hold in real contacts. The 25 electron barriers that were calculated at 0.6 eV or less, with 1.5 eV or more for holes, were 0.5 eV too low on average. About a fifth of the library was added after this comparison: most of its magnets, ordered alloys and semimetals, every crystal of over 24 atoms, and those with Pr, Nd or a noble gas. Eleven electron barriers with those metals, seven of them Cr's, were then 0.77 eV off, or 0.43 without Cr on BN, which was 2.2 eV too low. Three more were stopped unfinished.", "properties": {"electron barrier": {"bar": "missed, with an error in a change of substrate of 0.63 eV, against a bar of 0.40 and 1.31 for predicting no change", "least_change_taken_as_resolved": "0.65 eV"}, "hole barrier": {"bar": "missed, with an error in a change of substrate of 0.80 eV, against a bar of 0.40 and 1.71 for predicting no change", "least_change_taken_as_resolved": "0.8 eV"}}, "failed": {"a barrier's change between two metals on one substrate": "an error of 0.44 eV, against a bar of 0.40 and 0.38 for predicting no change", "work of separation": "an error in a change of 1.04 J/m², against a bar of 0.45 and 0.54 for predicting no change"}}, "known_limit": "Against measurements of liquid metals on crystals with a gap, this method's works of separation did worse than predicting no change. They are those of ideal, clean faces, and can be many times the measured ones, above all on diamond, SiC and nitrides. Our DFT code often warns that a k-mesh, which is shifted off Γ, lacks the crystal's symmetry. For 107 bulk crystals with that warning, the HSE06 gaps were within 0.1 eV of VASP's. Its effect on the slabs is untested.", "warnings": ["Nothing tests how far the two crystals would react in time, or whether this interface could be grown. Other faces, endings or oxygen contents can give very different values."], "substrate": {"formula": "Ba4Sb2O", "space_group": "I4/mmm", "lattice_lengths_A": [5.251, 5.251, 18.231], "face": "(001)", "cells_in_the_ending": 1, "outer_planes_before_relaxing": "Ba, Sb at 0.6 Å", "on_the_relaxed_bare_face": "each element's outermost atom lies at a depth of 0.0 Å for Ba, 0.5 Å for Sb and 2.6 Å for O", "hse06_gap_eV": 0.96, "r2scan_rvv10_gap_without_spin_orbit_coupling_eV": 0.91, "spin_orbit_coupling_included": true, "bare_ionisation_energy_eV": 3.44, "bare_electron_affinity_eV": 2.48}, "film": {"formula": "NiGe", "space_group": "Pnma", "lattice_lengths_A": [5.315, 3.426, 5.777], "face": "(001)", "cells_in_the_ending": 1, "outer_planes_before_relaxing": "Ge, Ni at 0.6 Å, Ni at 1.3 Å, Ge at 1.9 Å", "on_the_relaxed_bare_face": "each element's outermost atom lies at a depth of 0.0 Å for Ge and 0.6 Å for Ni", "note": "The lattice lengths are the unstrained crystal's, and the bare levels the strained film's.", "bare_work_function_eV": 4.54}, "fit": "3 cells of NiGe(001) on 2 of Ba₄Sb₂O(001), with [100] along [010], in 55.2 Å² and 90 atoms; the film is strained by +2.2% and −1.2% in the plane and −0.5% along its normal", "values": {"electron_barrier_eV": 0.58, "hole_barrier_eV": 0.38, "work_of_separation_J_per_m2": 1.25, "shortest_distance_across_A": 2.74, "interface_dipole_eV": 1.48}, "standard_errors": {}, "definitions": {"electron_barrier_eV": "The substrate's conduction edge less the Fermi level.", "hole_barrier_eV": "The Fermi level less the substrate's valence edge.", "work_of_separation_J_per_m2": "The energy to part the interface into two relaxed slabs, with the film still strained.", "shortest_distance_across_A": "The shortest distance between an atom of the substrate and one of the film.", "interface_dipole_eV": "How far joining raises the film's levels against the substrate's, from where a common vacuum level puts them."}, "search": ["the learned potential PET-MAD, with D3's dispersion, relaxed 32 placings, and has a work of separation of 1.25 J/m² for this one", "Ba₄Sb₂O ends, before relaxing and in one cell of its face, in Ba, Sb at 0.6 Å", "NiGe ends, before relaxing and in one cell of its face, in Ge, Ni at 0.6 Å, Ni at 1.3 Å, Ge at 1.9 Å"], "other_endings": [], "bonding": "shortest distance across 2.74 Å (Ge–Sb, the film's atom first); contacts within 1.17 times their covalent radii and 0.7 Å of both atoms' shortest: Ge–Sb 3.6 per nm² at 2.74–2.75 Å, Ni–Ba 10.9 per nm² at 2.91–3.85 Å, Ge–Ba 5.4 per nm² at 3.22–3.63 Å", "structure": {"cell_A": [[5.251, 0.0, 0.0], [0.0, 10.503, 0.0], [0.0, 0.0, 50.4]], "symbols": "Ba Sb Ba Ba O Sb Ba Ba Sb Ba Ba O Sb Ba Ba Sb Ba Ba O Sb Ba Ba Sb Ba Ba O Sb Ba Ba Sb Ba Ba O Sb Ba Ba Sb Ba Ba O Sb Ba Ge Ni Ni Ge Ge Ni Ni Ge Ge Ni Ni Ge Ge Ni Ni Ge Ge Ni Ni Ge Ge Ni Ni Ge Ge Ni Ni Ge Ge Ni Ni Ge Ge Ni Ni Ge Ge Ni Ni Ge Ge Ni Ni Ge Ge Ni Ni Ge", "substrate_atoms": 42, "positions_from_the_learned_potential_A": [[5.25, 5.25, 6.81], [2.63, 2.63, 7.37], [2.62, 10.5, 9.79], [0.0, 2.63, 9.79], [0.01, 0.0, 9.44], [2.63, 2.63, 12.43], [0.0, 0.0, 13.03], [2.63, 2.63, 15.93], [5.25, 5.25, 16.53], [0.0, 2.63, 19.04], [2.63, 0.0, 19.04], [2.63, 2.63, 19.04], [0.0, 0.0, 21.54], [2.63, 2.63, 22.14], [5.25, 5.25, 25.04], [2.63, 2.63, 25.64], [2.63, 0.01, 28.15], [5.25, 2.64, 28.1], [0.01, 10.5, 27.95], [2.64, 2.72, 30.59], [0.09, 10.48, 31.48], [5.25, 0.0, 6.81], [2.63, 7.88, 7.37], [2.62, 5.25, 9.79], [0.0, 7.88, 9.79], [0.01, 5.25, 9.44], [2.63, 7.88, 12.43], [0.0, 5.25, 13.03], [2.63, 7.88, 15.93], [5.25, 10.5, 16.53], [0.0, 7.88, 19.04], [2.63, 5.25, 19.04], [2.63, 7.88, 19.04], [0.0, 5.25, 21.54], [2.63, 7.88, 22.14], [5.25, 10.5, 25.04], [2.63, 7.88, 25.64], [2.63, 5.25, 28.02], [5.25, 7.87, 28.08], [0.0, 5.25, 27.76], [2.63, 7.79, 30.57], [0.01, 5.26, 31.44], [0.49, 8.79, 43.59], [4.27, 0.03, 43.06], [1.58, 0.04, 42.52], [3.12, 8.79, 42.02], [5.19, 0.04, 40.86], [1.5, 8.79, 40.32], [4.1, 8.79, 39.69], [2.53, 0.04, 39.07], [0.48, 8.79, 38.04], [4.17, 0.03, 37.42], [1.53, 0.04, 36.81], [3.07, 8.78, 36.26], [5.19, 0.03, 35.08], [1.47, 8.77, 34.57], [4.07, 8.72, 34.1], [2.66, 0.03, 33.52], [0.49, 1.78, 43.59], [4.27, 3.54, 43.06], [1.58, 3.54, 42.52], [3.12, 1.79, 42.02], [5.19, 3.54, 40.86], [1.5, 1.79, 40.32], [4.1, 1.79, 39.69], [2.53, 3.54, 39.07], [0.48, 1.79, 38.04], [4.17, 3.55, 37.4], [1.53, 3.54, 36.83], [3.07, 1.79, 36.26], [5.25, 3.59, 35.08], [1.48, 1.79, 34.58], [4.07, 1.86, 34.1], [2.58, 3.45, 33.22], [0.49, 5.28, 43.59], [4.27, 7.04, 43.06], [1.58, 7.04, 42.52], [3.12, 5.29, 42.02], [5.19, 7.04, 40.86], [1.5, 5.29, 40.32], [4.1, 5.29, 39.69], [2.53, 7.04, 39.07], [0.48, 5.29, 38.04], [4.17, 7.02, 37.39], [1.53, 7.04, 36.83], [3.02, 5.29, 36.22], [5.24, 6.97, 35.07], [1.5, 5.28, 34.36], [3.99, 5.27, 34.06], [2.59, 7.12, 33.22]], "relaxed_positions_A": [[5.25, 5.25, 6.81], [2.63, 2.63, 7.37], [2.62, 10.5, 9.79], [0.0, 2.63, 9.79], [0.01, 0.0, 9.44], [2.63, 2.63, 12.43], [0.0, 0.0, 13.03], [2.63, 2.63, 15.93], [5.25, 5.25, 16.53], [0.0, 2.63, 19.04], [2.63, 0.0, 19.04], [2.63, 2.63, 19.04], [0.0, 0.0, 21.54], [2.63, 2.63, 22.14], [5.25, 5.25, 25.04], [2.63, 2.63, 25.64], [2.64, 0.01, 28.14], [5.26, 2.64, 28.08], [0.01, 10.5, 27.88], [2.64, 2.73, 30.6], [0.09, 10.5, 31.46], [5.25, 0.0, 6.81], [2.63, 7.88, 7.37], [2.62, 5.25, 9.79], [0.0, 7.88, 9.79], [0.01, 5.25, 9.44], [2.63, 7.88, 12.43], [0.0, 5.25, 13.03], [2.63, 7.88, 15.93], [5.25, 10.5, 16.53], [0.0, 7.88, 19.04], [2.63, 5.25, 19.04], [2.63, 7.88, 19.04], [0.0, 5.25, 21.54], [2.63, 7.88, 22.14], [5.25, 10.5, 25.04], [2.63, 7.88, 25.64], [2.63, 5.25, 28.03], [5.26, 7.86, 28.07], [0.0, 5.25, 27.73], [2.64, 7.79, 30.59], [0.02, 5.26, 31.46], [0.49, 8.78, 43.59], [4.27, 0.03, 43.06], [1.58, 0.03, 42.52], [3.12, 8.78, 42.02], [5.19, 0.03, 40.86], [1.5, 8.78, 40.32], [4.1, 8.78, 39.69], [2.53, 0.03, 39.07], [0.49, 8.78, 38.04], [4.17, 0.03, 37.43], [1.52, 0.03, 36.81], [3.09, 8.79, 36.25], [5.16, 0.03, 35.09], [1.47, 8.81, 34.6], [4.06, 8.72, 34.11], [2.62, 0.03, 33.45], [0.49, 1.78, 43.59], [4.27, 3.53, 43.06], [1.58, 3.53, 42.52], [3.12, 1.78, 42.02], [5.19, 3.53, 40.86], [1.5, 1.78, 40.32], [4.1, 1.78, 39.69], [2.53, 3.53, 39.07], [0.49, 1.78, 38.04], [4.16, 3.55, 37.39], [1.52, 3.53, 36.82], [3.09, 1.78, 36.25], [5.23, 3.58, 35.05], [1.48, 1.75, 34.6], [4.06, 1.85, 34.11], [2.52, 3.42, 33.25], [0.49, 5.28, 43.59], [4.27, 7.03, 43.06], [1.58, 7.03, 42.52], [3.12, 5.28, 42.02], [5.19, 7.03, 40.86], [1.5, 5.28, 40.32], [4.1, 5.28, 39.69], [2.53, 7.03, 39.07], [0.5, 5.28, 38.04], [4.16, 7.02, 37.39], [1.52, 7.04, 36.82], [3.04, 5.28, 36.22], [5.23, 6.98, 35.05], [1.5, 5.28, 34.38], [3.98, 5.27, 34.06], [2.53, 7.14, 33.25]], "largest_force_eV_per_A": 0.014}, "run_times": ["structure search with the learned potential PET-MAD and D3 (90 atoms): 127 s on 16 vCPUs (AMD EPYC).", "r²SCAN+rVV10 potentials and edges of a bulk crystal in our DFT code (7 atoms): 7 s on 16 vCPUs (AMD EPYC).", "HSE06 band edges of a bulk crystal in our DFT code (7 atoms): 7 s on 16 vCPUs (AMD EPYC).", "r²SCAN+rVV10 relaxation of a slab in our DFT code, 3 runs (42 to 90 atoms): 73 to 375 s each on 16 vCPUs (Intel Xeon).", "r²SCAN+rVV10 single point of a slab in our DFT code, 3 runs (42 to 90 atoms): 105 to 404 s each on 16 vCPUs (Intel Xeon)."]}